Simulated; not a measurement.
{"series": "Pairs of N on a site of O with a defect on a site of O in rutile GeO2, at the charge +2", "what_changes": "the partner", "about": "These values are gathered from the members' own records, and the series may have further members that aren't given here. A pair of members is compared in the methods that have both. The methods disagree on it if two put it in opposite orders, each by more than any stated margin, and it's otherwise too close to tell if one is within that margin. Signs are counted likewise. A percentage is null where the mean size is within the margin. Agreement between methods doesn't show that they're right.", "quantities": [{"quantity": "the relaxation volume with the Fermi level tied to the conduction band's edge, in Å³", "methods_and_checks": ["Plane-wave PAW DFT, from supercells' stresses, with each method on its own lattice. Against measurements, and as a share of their mean size, HSE06 missed the volumes of 12 dopants in Si, Ge, GaAs and diamond by 20% on average, the pressure shifts of 16 levels in Si, Ge, GaAs and InP by 19%, and the traceless dipoles of 6 defects in Si and diamond by 26%, with every clear sign right. Most of those levels' shifts are largely the band's own. No other host was checked, and so no oxide or nitride."], "members": [{"member": "N on a site of O", "HSE06": 29.3, "DD-r²SCAN": 28.1, "r²SCAN": 28.7}, {"member": "a vacancy of O", "HSE06": 21.8, "DD-r²SCAN": 21.2, "r²SCAN": 21.1}], "agreement": {"margin": 0.7, "all methods": {"on_each_member's_sign": {"agree": 2, "disagree": 0}, "on_each_pair's_order": {"agree": 1, "disagree": 0}}, "DD-r²SCAN against HSE06": {"on_each_member's_sign": {"agree": 2, "disagree": 0}, "on_each_pair's_order": {"agree": 1, "disagree": 0}, "mean_difference": -0.9, "mean_absolute_difference_as_percent_of_the_mean_size": 3.5, "mean_absolute_difference_in_changes_between_members_as_percent_of_their_mean_size": 8.0}, "r²SCAN against HSE06": {"on_each_member's_sign": {"agree": 2, "disagree": 0}, "on_each_pair's_order": {"agree": 1, "disagree": 0}, "mean_difference": -0.65, "mean_absolute_difference_as_percent_of_the_mean_size": 2.5, "mean_absolute_difference_in_changes_between_members_as_percent_of_their_mean_size": 1.3}}}]}